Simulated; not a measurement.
{"series": "Adsorption of NHx on chlorinated rutile TiO₂(110), with 2.6 terminal Cl and 2.6 bridging Cl per nm²", "what_changes": "the number of H", "about": "These values are gathered from the members' own records, and the series may have further members that aren't given here. A pair of members is compared in the methods that have both. The methods disagree on it if two put it in opposite orders, each by more than any stated margin, and it's otherwise too close to tell if one is within that margin. Signs are counted likewise. A percentage is null where the mean size is within the margin. Agreement between methods doesn't show that they're right.", "quantities": [{"quantity": "adsorption energy, in eV", "methods_and_checks": ["Plane-wave PAW DFT, with one adsorbate in a periodic slab's cell. A learned potential proposed the poses, r²SCAN+rVV10 relaxed the best, and the other functionals took its lowest structure, which they relaxed again on metals and left as it was elsewhere, so another form may be lower in them. Each value is for the lowest structure found in which the adsorbate stays whole, counted from the clean slab and the free adsorbate, and is negative for binding. A member that reacted in every start, or in effect in its lowest structure, is missing. Reactions weren't searched for and no barrier was calculated, so a member with no remark on a lower product may be only metastable too. Members can also differ in their cell, as each one's coverage shows, and unlike surfaces in their slab's thickness and in how fully they're ended."], "members": [{"member": "N", "note": "0.9 per nm²; N bonded to the surface's Ti at 1.87 Å, with 1 Ti–O bond of the slab opened, reaching below the outermost atoms; the search also met a lower product of a reaction, at -1.81 eV in r²SCAN+rVV10; its class is unchecked against measurements", "r²SCAN+rVV10": -1.39, "rev-vdW-DF2": -1.86, "RPBE-D3": -1.63, "HSE06-D3": -1.42, "ωB97M-V": -1.09}, {"member": "NH2", "note": "0.9 per nm²; N bonded to the surface's Ti at 2.14 Å, hydrogen-bonded; its class is unchecked against measurements", "r²SCAN+rVV10": -1.54, "rev-vdW-DF2": -1.47, "RPBE-D3": -1.27, "HSE06-D3": -1.48, "ωB97M-V": -1.48}, {"member": "NH3", "note": "0.9 per nm²; N bonded to the surface's Ti at 2.20 Å, hydrogen-bonded; its class is unchecked against measurements", "r²SCAN+rVV10": -1.61, "rev-vdW-DF2": -1.43, "RPBE-D3": -1.4, "HSE06-D3": -1.63, "ωB97M-V": -1.65}], "agreement": {"margin": 0.05, "all methods": {"on_each_member's_sign": {"agree": 3, "disagree": 0}, "on_each_pair's_order": {"agree": 0, "disagree": 2, "too_close_to_tell": 1}}, "rev-vdW-DF2 against r²SCAN+rVV10": {"on_each_member's_sign": {"agree": 3, "disagree": 0}, "on_each_pair's_order": {"agree": 0, "disagree": 2, "too_close_to_tell": 1}, "mean_difference": -0.0733, "mean_absolute_difference_as_percent_of_the_mean_size": 15.9, "mean_absolute_difference_in_changes_between_members_as_percent_of_their_mean_size": 295.5}, "RPBE-D3 against r²SCAN+rVV10": {"on_each_member's_sign": {"agree": 3, "disagree": 0}, "on_each_pair's_order": {"agree": 1, "disagree": 2}, "mean_difference": 0.08, "mean_absolute_difference_as_percent_of_the_mean_size": 15.9, "mean_absolute_difference_in_changes_between_members_as_percent_of_their_mean_size": 231.8}, "HSE06-D3 against r²SCAN+rVV10": {"on_each_member's_sign": {"agree": 3, "disagree": 0}, "on_each_pair's_order": {"agree": 3, "disagree": 0}, "mean_difference": 0.00333, "mean_absolute_difference_as_percent_of_the_mean_size": 2.4, "mean_absolute_difference_in_changes_between_members_as_percent_of_their_mean_size": 40.9}, "ωB97M-V against r²SCAN+rVV10": {"on_each_member's_sign": {"agree": 3, "disagree": 0}, "on_each_pair's_order": {"agree": 3, "disagree": 0}, "mean_difference": 0.107, "mean_absolute_difference_as_percent_of_the_mean_size": 8.8, "mean_absolute_difference_in_changes_between_members_as_percent_of_their_mean_size": 154.5}}}]}